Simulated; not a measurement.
{"material": "P6/mmm BaAg₅(0001) on I4/mmm Sr₄As₂O(001)", "family": "metals on semiconductors and insulators", "design": {"substrate": "Sr4As2O", "film": "BaAg5", "fit": 1}, "method": "One abrupt interface between two stoichiometric slabs in vacuum, at 0 K, with the film strained to the substrate. Indices are on the axes of each space group's standard setting. Each crystal was relaxed beforehand in r²SCAN+rVV10 in VASP. The learned potential PET-MAD ranked its faces and endings, and with D3 chose the arrangement, and but for magnetic metals and some other magnets set the film's thinning and inner displacements and each slab's far face, which DFT holds as they are. r²SCAN+rVV10 in our DFT code (PAW, 480 eV, dipole correction) relaxed up to 6 Å on each side of the interface, and the same atoms of each slab alone, for up to three pairs of endings. The values are those of the pair with the highest work of separation less the cost of its two cuts, which is the potential's less what the bare slabs gain in DFT. Band edges are those of the unstrained bulk crystals in HSE06, plus any spin–orbit shift from r²SCAN in VASP, lined up by the atoms' potentials in each slab's middle, and followed to the interface along any field there.", "check_against_measurements": {"summary": "The barriers were compared with published measurements on 249 pairs, whatever face was measured and with a pair's two barriers related by its measured gap, and were 0.45 eV off for electrons and 0.53 for holes (root mean square), with the largest misses on wide gaps. Their differences between two substrates under one metal beat predicting none, though for electrons only narrowly without the gaps of over 5 eV, but those between two metals on one substrate didn't: they were 0.44 eV off against 0.38, though 70% of those measured at 0.2 eV or more had the right sign. The works were compared with those of 62 pairs, mostly from liquid drops on ceramics or glass and then raised by 28% (the median by which the solid metals' calculated surface energies exceed their liquids' measured surface tensions), and were 0.76 J/m² too high on average, most of all on nitrides, SiC and diamond, and their differences were worse than predicting none (1.04 against 0.54 J/m²). The dipole is unchecked. Where two metals' barriers were calculated to differ by 0.65 eV or more, the measured difference was typically a third of that, so a ranking of metals is the calculation's, and may not hold in real contacts. The 25 electron barriers that were calculated at 0.6 eV or less, with 1.5 eV or more for holes, were 0.5 eV too low on average. About a fifth of the library was added after this comparison: most of its magnets, ordered alloys and semimetals, every crystal of over 24 atoms, and those with Pr, Nd or a noble gas. Eleven electron barriers with those metals, seven of them Cr's, were then 0.77 eV off, or 0.43 without Cr on BN, which was 2.2 eV too low. Three more were stopped unfinished.", "properties": {"electron barrier": {"bar": "missed, with an error in a change of substrate of 0.63 eV, against a bar of 0.40 and 1.31 for predicting no change", "least_change_taken_as_resolved": "0.65 eV"}, "hole barrier": {"bar": "missed, with an error in a change of substrate of 0.80 eV, against a bar of 0.40 and 1.71 for predicting no change", "least_change_taken_as_resolved": "0.8 eV"}}, "failed": {"a barrier's change between two metals on one substrate": "an error of 0.44 eV, against a bar of 0.40 and 0.38 for predicting no change", "work of separation": "an error in a change of 1.04 J/m², against a bar of 0.45 and 0.54 for predicting no change"}}, "known_limit": "Against measurements of liquid metals on crystals with a gap, this method's works of separation did worse than predicting no change. They are those of ideal, clean faces, and can be many times the measured ones, above all on diamond, SiC and nitrides. Our DFT code often warns that a k-mesh, which is shifted off Γ, lacks the crystal's symmetry. For 107 bulk crystals with that warning, the HSE06 gaps were within 0.1 eV of VASP's. Its effect on the slabs is untested.", "warnings": ["Nothing tests how far the two crystals would react in time, or whether this interface could be grown. Other faces, endings or oxygen contents can give very different values."], "substrate": {"formula": "Sr4As2O", "space_group": "I4/mmm", "lattice_lengths_A": [4.839, 4.839, 16.302], "face": "(001)", "cells_in_the_ending": 1, "outer_planes_before_relaxing": "Sr, As at 0.6 Å, Sr₂O at 2.8 Å", "on_the_relaxed_bare_face": "each element's outermost atom lies at a depth of 0.0 Å for Sr, 0.5 Å for As and 2.6 Å for O", "hse06_gap_eV": 1.75, "r2scan_rvv10_gap_without_spin_orbit_coupling_eV": 1.52, "spin_orbit_coupling_included": true, "bare_ionisation_energy_eV": 3.72, "bare_electron_affinity_eV": 1.97}, "film": {"formula": "BaAg5", "space_group": "P6/mmm", "lattice_lengths_A": [5.825, 5.825, 4.541], "face": "(0001)", "cells_in_the_ending": 1, "outer_planes_before_relaxing": "Ag₃, BaAg₂ at 2.3 Å", "on_the_relaxed_bare_face": "each element's outermost atom lies at a depth of 0.0 Å for Ag and 2.1 Å for Ba", "note": "The lattice lengths are the unstrained crystal's, and the bare levels the strained film's.", "bare_work_function_eV": 4.24}, "fit": "5 cells of BaAg₅(0001) on 6 of Sr₄As₂O(001), with [1-100] along [010], in 140.5 Å² and 216 atoms; the film is strained by −0.3% and −4.1% in the plane and +2.3% along its normal", "values": {"electron_barrier_eV": 0.41, "hole_barrier_eV": 1.34, "work_of_separation_J_per_m2": 1.0, "shortest_distance_across_A": 2.72, "interface_dipole_eV": 1.86}, "standard_errors": {}, "definitions": {"electron_barrier_eV": "The substrate's conduction edge less the Fermi level.", "hole_barrier_eV": "The Fermi level less the substrate's valence edge.", "work_of_separation_J_per_m2": "The energy to part the interface into two relaxed slabs, with the film still strained.", "shortest_distance_across_A": "The shortest distance between an atom of the substrate and one of the film.", "interface_dipole_eV": "How far joining raises the film's levels against the substrate's, from where a common vacuum level puts them."}, "search": ["the learned potential PET-MAD, with D3's dispersion, relaxed 32 placings of 2 pairs of endings, and has a work of separation of 1.07 J/m² for this one", "Sr₄As₂O ends, before relaxing and in one cell of its face, in Sr, As at 0.6 Å, Sr₂O at 2.8 Å", "BaAg₅ ends, before relaxing and in one cell of its face, in Ag₃, BaAg₂ at 2.3 Å"], "other_endings": ["in the same DFT with BaAg₅ ending in BaAg₂, Ag₃ at 2.3 Å, which ranks 0.17 J/m² behind: electron barrier 0.59 eV, hole barrier 1.15 eV, dipole −0.08 eV and work of separation 0.83 J/m², with a bare work function of 2.49 eV for BaAg₅ and Ag–Sr nearest across (its joined cell's furthest atom, of Ba, moved 0.63 Å; less sure, for a rearranged bare slab)"], "bonding": "shortest distance across 2.72 Å (Ag–As, the film's atom first); contacts within 1.17 times their covalent radii and 0.7 Å of both atoms' shortest: Ag–As 4.3 per nm² at 2.72–3.01 Å, Ag–Sr 12.8 per nm² at 2.89–3.51 Å", "structure": {"cell_A": [[-9.678, 0.0, 0.0], [-4.839, -14.517, 0.0], [0.0, 0.0, 50.4]], "symbols": "Sr As Sr Sr O As Sr Sr As Sr Sr O As Sr Sr As Sr Sr O As Sr Sr As Sr Sr O As Sr Sr As Sr Sr O As Sr Sr As Sr Sr O As Sr Sr As Sr Sr O As Sr Sr As Sr Sr O As Sr Sr As Sr Sr O As Sr Sr As Sr Sr O As Sr Sr As Sr Sr O As Sr Sr As Sr Sr O As Sr Sr As Sr Sr O As Sr Sr As Sr Sr O As Sr Sr As Sr Sr O As Sr Sr As Sr Sr O As Sr Sr As Sr Sr O As Sr Sr As Sr Sr O As Sr Ba Ag Ag Ag Ag Ag Ba Ag Ag Ag Ag Ag Ba Ag Ag Ag Ag Ag Ba Ag Ag Ag Ag Ag Ba Ag Ag Ag Ag Ag Ba Ag Ag Ag Ag Ag Ba Ag Ag Ag Ag Ag Ba Ag Ag Ag Ag Ag Ba Ag Ag Ag Ag Ag Ba Ag Ag Ag Ag Ag Ba Ag Ag Ag Ag Ag Ba Ag Ag Ag Ag Ag Ba Ag Ag Ag Ag Ag Ba Ag Ag Ag Ag Ag Ba Ag Ag Ag Ag Ag", "substrate_atoms": 126, "positions_from_the_learned_potential_A": [[-9.68, -9.67, 7.16], [-7.26, -7.26, 7.69], [-7.26, -9.68, 9.89], [-9.68, -7.26, 9.89], [-9.68, -9.68, 9.76], [-7.26, -7.26, 12.15], [-4.84, -4.84, 12.76], [-7.26, -7.26, 15.26], [-9.68, -9.68, 15.87], [-9.68, -7.26, 18.09], [-7.26, -9.68, 18.09], [-7.26, -7.26, 18.09], [-9.68, -9.68, 20.3], [-7.26, -7.26, 20.91], [-9.68, -9.68, 23.41], [-7.26, -7.26, 24.02], [-7.26, -9.68, 26.23], [-9.68, -7.29, 26.25], [-9.68, -9.7, 26.22], [-7.24, -7.27, 28.38], [-4.84, -4.78, 28.87], [-9.68, -4.83, 7.16], [-7.26, -2.42, 7.69], [-7.26, -4.84, 9.89], [-9.68, -2.42, 9.89], [-9.68, -4.84, 9.76], [-7.26, -2.42, 12.15], [-4.84, -0.0, 12.76], [-7.26, -2.42, 15.26], [-9.68, -4.84, 15.87], [-9.68, -2.42, 18.09], [-7.26, -4.84, 18.09], [-7.26, -2.42, 18.09], [-9.68, -4.84, 20.3], [-7.26, -2.42, 20.91], [-9.68, -4.84, 23.41], [-7.26, -2.42, 24.02], [-7.28, -4.82, 26.24], [-9.68, -2.42, 26.44], [-9.68, -4.85, 26.38], [-7.22, -2.42, 28.56], [-4.84, -0.04, 28.86], [-4.84, -9.67, 7.16], [-2.42, -7.26, 7.69], [-12.1, -9.68, 9.89], [-4.84, -7.26, 9.89], [-4.84, -9.68, 9.76], [-2.42, -7.26, 12.15], [-9.68, -4.84, 12.76], [-12.1, -7.26, 15.26], [-4.84, -9.68, 15.87], [-4.84, -7.26, 18.09], [-12.1, -9.68, 18.09], [-2.42, -7.26, 18.09], [-4.84, -9.68, 20.3], [-2.42, -7.26, 20.91], [-4.84, -9.68, 23.41], [-2.42, -7.26, 24.02], [-12.1, -9.68, 26.23], [-4.84, -7.24, 26.15], [-4.84, -9.66, 26.23], [-2.44, -7.27, 28.38], [-9.68, -5.09, 29.13], [-4.84, -4.83, 7.16], [-2.42, -2.42, 7.69], [-2.42, -4.84, 9.89], [-4.84, -2.42, 9.89], [-4.84, -4.84, 9.76], [-2.42, -2.42, 12.15], [-0.0, -0.0, 12.76], [-2.42, -2.42, 15.26], [-4.84, -4.84, 15.87], [-4.84, -2.42, 18.09], [-2.42, -4.84, 18.09], [-2.42, -2.42, 18.09], [-4.84, -4.84, 20.3], [-2.42, -2.42, 20.91], [-4.84, -4.84, 23.41], [-2.42, -2.42, 24.02], [-2.4, -4.83, 26.24], [-4.84, -2.42, 26.16], [-4.84, -4.82, 26.24], [-2.46, -2.42, 28.57], [-4.84, -14.28, 29.15], [-9.68, -14.51, 7.16], [-7.26, -12.1, 7.69], [-2.42, -0.0, 9.89], [-9.68, -12.1, 9.89], [-4.84, -0.0, 9.76], [-7.26, -12.1, 12.15], [-4.84, -9.68, 12.76], [-7.26, -12.1, 15.26], [-9.68, -14.52, 15.87], [-9.68, -12.1, 18.09], [-7.26, -14.52, 18.09], [-7.26, -12.1, 18.09], [-9.68, -14.52, 20.3], [-7.26, -12.1, 20.91], [-9.68, -14.52, 23.41], [-7.26, -12.1, 24.02], [-2.4, -0.01, 26.23], [-9.68, -12.11, 26.14], [-4.84, -0.02, 26.23], [-7.27, -12.09, 28.39], [-4.83, -9.44, 29.0], [-4.84, -14.51, 7.16], [-12.1, -12.1, 7.69], [-7.26, -0.0, 9.89], [-4.84, -12.1, 9.89], [-9.68, -0.0, 9.76], [-12.1, -12.1, 12.15], [-9.68, -9.68, 12.76], [-12.1, -12.1, 15.26], [-4.84, -14.52, 15.87], [-4.84, -12.1, 18.09], [-12.1, -14.52, 18.09], [-12.1, -12.1, 18.09], [-4.84, -14.52, 20.3], [-12.1, -12.1, 20.91], [-14.52, -14.52, 23.41], [-12.1, -12.1, 24.02], [-7.28, -0.01, 26.23], [-4.84, -12.08, 26.25], [-4.84, -14.51, 26.35], [-12.08, -12.09, 28.39], [-9.69, -9.94, 29.01], [-4.85, -14.07, 43.24], [-8.15, -14.07, 42.87], [-1.56, -2.45, 42.85], [-7.27, -12.63, 40.57], [-9.69, -2.46, 40.53], [-2.42, -1.01, 40.57], [-4.84, -14.08, 38.25], [-8.09, -14.08, 38.24], [-1.6, -2.46, 38.25], [-7.27, -12.64, 35.97], [-9.68, -2.46, 35.9], [-2.43, -1.02, 35.93], [-4.85, -14.14, 33.55], [-7.89, -14.04, 33.61], [-1.65, -2.45, 33.57], [-7.34, -12.59, 31.01], [-9.69, -2.45, 31.28], [-2.49, -1.03, 31.14], [-4.85, -2.46, 43.24], [-8.15, -2.46, 42.87], [-6.4, -5.36, 42.85], [-7.27, -1.02, 40.57], [-4.85, -5.37, 40.53], [-7.26, -3.91, 40.57], [-4.84, -2.46, 38.25], [-8.09, -2.46, 38.24], [-6.44, -5.37, 38.25], [-7.26, -1.03, 35.93], [-4.85, -5.35, 35.85], [-7.27, -3.91, 35.93], [-4.84, -2.47, 33.58], [-8.03, -2.44, 33.57], [-6.64, -5.41, 33.62], [-7.2, -1.03, 31.14], [-4.85, -5.47, 31.68], [-7.21, -3.89, 31.18], [-4.85, -8.26, 43.24], [-8.15, -8.26, 42.87], [-6.4, -11.16, 42.85], [-7.27, -6.82, 40.57], [-4.85, -11.17, 40.53], [-7.26, -9.72, 40.57], [-4.84, -8.27, 38.25], [-8.09, -8.27, 38.24], [-6.44, -11.17, 38.25], [-7.26, -6.81, 35.97], [-4.85, -11.18, 35.9], [-7.27, -9.72, 35.91], [-4.84, -8.33, 33.63], [-8.01, -8.12, 33.62], [-6.52, -11.31, 33.62], [-7.21, -6.83, 31.01], [-4.85, -11.32, 31.45], [-7.27, -9.71, 31.42], [-9.69, -5.36, 43.24], [-3.31, -5.36, 42.87], [-11.23, -8.26, 42.85], [-2.43, -3.92, 40.57], [-9.69, -8.27, 40.53], [-2.42, -6.82, 40.57], [-9.68, -5.37, 38.25], [-3.25, -5.37, 38.24], [-11.28, -8.27, 38.25], [-2.43, -3.9, 35.93], [-9.69, -8.26, 35.9], [-2.43, -6.81, 35.97], [-9.68, -5.28, 33.55], [-3.05, -5.41, 33.62], [-11.35, -8.11, 33.62], [-2.48, -3.89, 31.18], [-9.69, -8.1, 31.45], [-2.48, -6.83, 31.01], [-9.69, -11.17, 43.24], [-12.99, -11.17, 42.87], [-11.23, -14.07, 42.85], [-12.11, -9.73, 40.57], [-9.69, -14.08, 40.53], [-12.1, -12.62, 40.57], [-9.68, -11.17, 38.25], [-12.92, -11.17, 38.24], [-11.28, -14.08, 38.25], [-12.1, -9.72, 35.9], [-9.69, -14.08, 35.85], [-12.1, -12.64, 35.97], [-9.69, -11.11, 33.62], [-12.86, -11.32, 33.62], [-11.49, -14.05, 33.62], [-12.11, -9.71, 31.42], [-9.69, -13.98, 31.69], [-12.05, -12.59, 31.02]], "relaxed_positions_A": [[-9.68, -9.67, 7.16], [-7.26, -7.26, 7.69], [-7.26, -9.68, 9.89], [-9.68, -7.26, 9.89], [-9.68, -9.68, 9.76], [-7.26, -7.26, 12.15], [-4.84, -4.84, 12.76], [-7.26, -7.26, 15.26], [-9.68, -9.68, 15.87], [-9.68, -7.26, 18.09], [-7.26, -9.68, 18.09], [-7.26, -7.26, 18.09], [-9.68, -9.68, 20.3], [-7.26, -7.26, 20.91], [-9.68, -9.68, 23.41], [-7.26, -7.26, 24.02], [-7.26, -9.68, 26.23], [-9.68, -7.28, 26.23], [-9.68, -9.7, 26.18], [-7.24, -7.25, 28.37], [-4.84, -4.77, 28.84], [-9.68, -4.83, 7.16], [-7.26, -2.42, 7.69], [-7.26, -4.84, 9.89], [-9.68, -2.42, 9.89], [-9.68, -4.84, 9.76], [-7.26, -2.42, 12.15], [-4.84, 0.0, 12.76], [-7.26, -2.42, 15.26], [-9.68, -4.84, 15.87], [-9.68, -2.42, 18.09], [-7.26, -4.84, 18.09], [-7.26, -2.42, 18.09], [-9.68, -4.84, 20.3], [-7.26, -2.42, 20.91], [-9.68, -4.84, 23.41], [-7.26, -2.42, 24.02], [-7.28, -4.83, 26.21], [-9.68, -2.42, 26.39], [-9.68, -4.84, 26.23], [-7.21, -2.42, 28.53], [-4.84, -0.05, 28.83], [-4.84, -9.67, 7.16], [-2.42, -7.26, 7.69], [-12.1, -9.68, 9.89], [-4.84, -7.26, 9.89], [-4.84, -9.68, 9.76], [-2.42, -7.26, 12.15], [-9.68, -4.84, 12.76], [-12.1, -7.26, 15.26], [-4.84, -9.68, 15.87], [-4.84, -7.26, 18.09], [-12.1, -9.68, 18.09], [-2.42, -7.26, 18.09], [-4.84, -9.68, 20.3], [-2.42, -7.26, 20.91], [-4.84, -9.68, 23.41], [-2.42, -7.26, 24.02], [-12.1, -9.68, 26.23], [-4.84, -7.25, 26.14], [-4.84, -9.66, 26.17], [-2.44, -7.25, 28.38], [-9.68, -5.06, 29.14], [-4.84, -4.83, 7.16], [-2.42, -2.42, 7.69], [-2.42, -4.84, 9.89], [-4.84, -2.42, 9.89], [-4.84, -4.84, 9.76], [-2.42, -2.42, 12.15], [0.0, 0.0, 12.76], [-2.42, -2.42, 15.26], [-4.84, -4.84, 15.87], [-4.84, -2.42, 18.09], [-2.42, -4.84, 18.09], [-2.42, -2.42, 18.09], [-4.84, -4.84, 20.3], [-2.42, -2.42, 20.91], [-4.84, -4.84, 23.41], [-2.42, -2.42, 24.02], [-2.4, -4.83, 26.21], [-4.84, -2.42, 26.14], [-4.84, -4.82, 26.19], [-2.47, -2.41, 28.53], [-4.84, -14.32, 29.15], [-9.68, -14.51, 7.16], [-7.26, -12.1, 7.69], [-2.42, -0.0, 9.89], [-9.68, -12.1, 9.89], [-4.84, -0.0, 9.76], [-7.26, -12.1, 12.15], [-4.84, -9.68, 12.76], [-7.26, -12.1, 15.26], [-9.68, -14.52, 15.87], [-9.68, -12.1, 18.09], [-7.26, -14.52, 18.09], [-7.26, -12.1, 18.09], [-9.68, -14.52, 20.3], [-7.26, -12.1, 20.91], [-9.68, -14.52, 23.41], [-7.26, -12.1, 24.02], [-2.4, -0.01, 26.21], [-9.68, -12.11, 26.14], [-4.84, -0.01, 26.18], [-7.28, -12.11, 28.38], [-4.84, -9.42, 29.04], [-4.84, -14.51, 7.16], [-12.1, -12.1, 7.69], [-7.26, -0.0, 9.89], [-4.84, -12.1, 9.89], [-9.68, -0.0, 9.76], [-12.1, -12.1, 12.15], [-9.68, -9.68, 12.76], [-12.1, -12.1, 15.26], [-4.84, -14.52, 15.87], [-4.84, -12.1, 18.09], [-12.1, -14.52, 18.09], [-12.1, -12.1, 18.09], [-4.84, -14.52, 20.3], [-12.1, -12.1, 20.91], [-14.52, -14.52, 23.41], [-12.1, -12.1, 24.02], [-7.28, -0.01, 26.21], [-4.84, -12.08, 26.24], [-4.84, -14.51, 26.22], [-12.08, -12.11, 28.39], [-9.68, -9.92, 29.02], [-4.85, -14.07, 43.29], [-8.15, -14.07, 42.92], [-1.56, -2.45, 42.9], [-7.27, -12.63, 40.63], [-9.69, -2.46, 40.59], [-2.42, -1.01, 40.63], [-4.85, -14.08, 38.3], [-8.09, -14.08, 38.3], [-1.61, -2.46, 38.3], [-7.27, -12.64, 36.01], [-9.68, -2.46, 35.94], [-2.42, -1.02, 35.97], [-4.84, -14.15, 33.57], [-7.93, -14.04, 33.65], [-1.67, -2.44, 33.62], [-7.3, -12.58, 31.07], [-9.68, -2.46, 31.37], [-2.46, -1.03, 31.21], [-4.85, -2.46, 43.29], [-8.15, -2.45, 42.92], [-6.4, -5.36, 42.9], [-7.27, -1.01, 40.63], [-4.85, -5.37, 40.59], [-7.26, -3.91, 40.63], [-4.85, -2.46, 38.3], [-8.09, -2.46, 38.3], [-6.44, -5.37, 38.3], [-7.26, -1.02, 35.97], [-4.85, -5.35, 35.9], [-7.27, -3.9, 35.97], [-4.84, -2.47, 33.5], [-8.02, -2.45, 33.62], [-6.59, -5.41, 33.66], [-7.23, -1.03, 31.21], [-4.85, -5.5, 31.65], [-7.24, -3.91, 31.24], [-4.85, -8.26, 43.29], [-8.15, -8.26, 42.92], [-6.4, -11.16, 42.9], [-7.27, -6.82, 40.63], [-4.85, -11.17, 40.59], [-7.26, -9.72, 40.63], [-4.85, -8.27, 38.3], [-8.09, -8.27, 38.3], [-6.44, -11.17, 38.3], [-7.26, -6.8, 36.02], [-4.85, -11.19, 35.95], [-7.27, -9.72, 35.95], [-4.84, -8.35, 33.62], [-8.02, -8.12, 33.68], [-6.51, -11.31, 33.67], [-7.23, -6.85, 31.06], [-4.84, -11.3, 31.49], [-7.26, -9.71, 31.48], [-9.69, -5.36, 43.29], [-3.31, -5.36, 42.92], [-11.24, -8.26, 42.9], [-2.43, -3.92, 40.63], [-9.69, -8.27, 40.59], [-2.42, -6.81, 40.63], [-9.68, -5.37, 38.3], [-3.25, -5.37, 38.3], [-11.28, -8.27, 38.3], [-2.43, -3.9, 35.97], [-9.68, -8.26, 35.95], [-2.42, -6.8, 36.02], [-9.68, -5.28, 33.58], [-3.1, -5.42, 33.66], [-11.35, -8.12, 33.68], [-2.45, -3.9, 31.24], [-9.68, -8.12, 31.51], [-2.46, -6.85, 31.07], [-9.69, -11.17, 43.29], [-12.99, -11.16, 42.92], [-11.24, -14.07, 42.9], [-12.11, -9.72, 40.63], [-9.69, -14.08, 40.59], [-12.1, -12.62, 40.63], [-9.68, -11.17, 38.3], [-12.92, -11.17, 38.3], [-11.28, -14.08, 38.3], [-12.1, -9.72, 35.95], [-9.68, -14.08, 35.9], [-12.11, -12.64, 36.02], [-9.69, -11.09, 33.61], [-12.86, -11.32, 33.67], [-11.44, -14.03, 33.65], [-12.1, -9.71, 31.47], [-9.68, -13.95, 31.66], [-12.06, -12.58, 31.07]], "largest_force_eV_per_A": 0.031}, "run_times": ["structure search with the learned potential PET-MAD and D3 (216 atoms): 232 s on 16 vCPUs (Intel Xeon).", "r²SCAN+rVV10 potentials and edges of a bulk crystal in our DFT code (7 atoms): 9 s on 16 vCPUs (Intel Xeon).", "HSE06 band edges of a bulk crystal in our DFT code (7 atoms): 8 s on 16 vCPUs (AMD EPYC).", "r²SCAN+rVV10 relaxation of a slab in our DFT code, 5 runs (90 to 216 atoms): 60 to 1,219 s each on 16 vCPUs (AMD EPYC, Intel Xeon).", "r²SCAN+rVV10 single point of a slab in our DFT code, 2 runs (216 atoms): 417 to 500 s each on 60 vCPUs (Intel Xeon).", "r²SCAN+rVV10 single point of a slab in our DFT code, 3 runs (90 to 126 atoms): 109 to 261 s each on 16 vCPUs (AMD EPYC)."]}